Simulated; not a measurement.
{"series": "Thermal ALD from Ru(CH2CHCHCH2)(PhEt) and H2", "what_changes": "the film or its face", "about": "These values are gathered from the members' own records, and the series may have further members that aren't given here. A pair of members is compared in the methods that have both. The methods disagree on it if two put it in opposite orders, each by more than any stated margin, and it's otherwise too close to tell if one is within that margin. Signs are counted likewise. A percentage is null where the mean size is within the margin. Agreement between methods doesn't show that they're right.", "quantities": [{"quantity": "the lowest temperature at which the film grows, limited or not, in K", "methods_and_checks": ["Our own mean-field simulations of thermal ALD on one face of the film, every 25 °C from 50 to 650 °C, with rate constants from plane-wave DFT: rev-vdW-DF2's structures and vibrations, and each functional's single points. Doses are 10 Pa of the precursor for 2 s and 100 Pa of each co-reactant for 10 s. optB88-vdW is close kin to rev-vdW-DF2, and RPBE has no dispersion, which can give a molecule a false barrier to landing. The model has only the film's own surface and buries free carbon only where a quantity says so, so it can miss the decomposition that ends a real window. It assumes that by-products never return, so that an uphill cycle can run, that a dose of Si or B limits itself, and that just one layer of a compound film can react in a cycle, and mixes freely. It also assumes that H and a co-reactant's own species don't crowd the precursor's, though in DFT's layers they do. Many windows rest on that, so a note gives rev-vdW-DF2's value with shared crowding where it differs. Each cycle has its own list of steps, whose choice can change a carbon-bearing precursor's growth hundreds of times, and decide whether there is any. A full layer can jam, since a step's products need their whole size in it, which can give a false lack of growth. Growth can be very sensitive to those sizes: making one residue 7% smaller cut one cycle's a hundredfold, and giving fragments that differ only in H their own sizes, in place of one, moved some onsets by over 200 K, in several functionals alike. Growth counts as the film's where it's near its composition, the precursor doesn't go on depositing with its residues, and no one foreign solid stays favoured, with over one atom a nm² of its foreign elements on the face, through all the doses (in unlimited growth, the precursor's) of the last cycle, or of most of the last ones where they swing. One usually is after some dose, so a real film may be impure. Growth doesn't count as self-limited where a longer dose of the precursor, or of a co-reactant with Al or Zn, was found to raise the deposit steeply, to several layers. All four functionals put every checked deposition from a halide, a carbonyl or RuO4 too far uphill, by about half of its enthalpy's mean size, so a lack of growth, or etching, may be false even where they agree. This model missed our pass mark against published processes (70% of each outcome right, and temperatures within 50 K, better than guessing their median and 75% in order). So did an earlier version, whose cases guided its changes. It ran at its own doses, on flat faces, and is fitted to no case, but wasn't built blind to any. Growth counted, self-limited or not, at any temperature that the paper tried, unless one foreign solid stayed favoured. The figures are rev-vdW-DF2's. Its new cases are too few for a pass. Of 6 processes that grew the metal, it grew it in 3, but all of those are just old cases with one more dose. In 6 that grew an oxide or a nitride, it grew no metal, but nothing else either. For 7 precursors, its temperatures of decomposition were a mean 219 K from the published ones (42% of the absolute temperature; +162 K with its sign), or 120 K (23%; +40 K) if their carbon can become graphite, against 85 K for guessing their median. Many of the published ones are only upper bounds, and one is disputed. On the old cases, which are no test of the changes, it grew the metal in 19 of the 24 that did (RPBE in 4, and rev-vdW-DF2 in 2 if every adsorbate crowds every other), and wrongly in 3 of the 11 that didn't. It was off by 78 K (16%; +58 K) in 18 lowest reported temperatures of growth, against 47 K for guessing, and by 267 K (50%; +255 K) in 8 of decomposition, or 126 K (24%; +37 K) with graphite, against 86 K. Temperatures outside 50 to 650 °C count as those ends, and without graphite 9 of the 15 precursors didn't decompose below 650 °C. Most of the processes that grew the metal burn the ligands of Ru, Rh or Ir, and none confirms the model's growth from a chloride, or of a silicide or an aluminide. The model also missed our pass mark on published processes for Co, Cu, Ni, Pt, W and four nitrides, with no silicide or aluminide among them. They were listed beforehand, but the model was then changed after runs on closely related cycles, and a few weren't calculated. In rev-vdW-DF2 it grew the metal in 13 of 15 that did (7 if every adsorbate crowds every other, and 4 in RPBE), though two of those were only a Cu precursor's own decomposition. The count stayed at 13 until more of nitrogen's steps were added, which made it 14, but that came after these results had been seen, so the gain is no test. It grew the metal in just 2 of 12 more that had been set aside as poorer tests. It grew a conducting nitride in 2 of 10 that did, and only from 450 °C. Of 28 that gave an oxide, another nitride or nothing, it wrongly grew the conductor in 11 (4 with that crowding), and nothing in 14. With O₂ or O₃ as the only co-reactant, all 12 processes of Co, Cu, Ni and W really gave oxides, but it gave the metal in 7. It was off by a mean 122 K (23% of the absolute temperature; +89 K with its sign) in 11 lowest reported temperatures of growth, most of all on the nitrides, against 79 K for guessing their median. In 11 temperatures of decomposition, many only bounds and none on Cu or Ni, it was off by 264 K (51%; +264 K), or 135 K (26%; +84 K) with graphite, against 66 K. Those figures count as 650 °C the 2 that didn't grow below that, and the 7 that didn't decompose (1 with graphite)."], "members": [{"member": "Ru(0001)", "note": "None up to 923 K in rev-vdW-DF2 and optB88-vdW. The cycles already deposit from 573 K in rev-vdW-DF2 (solid C), 548 K in r²SCAN+rVV10 (solid C), 548 K in optB88-vdW (solid C) and 873 K in RPBE (solid C), and only the favouring of that solid keeps this from counting. How much of it would form wasn't calculated. As the precursor lands, a ligand already lets go of much of its hold on the metal, so its binding includes that, and its first barriers aren't those of the whole molecule. Whether a search finds such a form is partly chance, and can make similar precursors' binding differ by over 2 eV. The precursor's carbon has no sink in the model's main runs, so any that stays shuts the face, and limits the growth by assumption. A lack of deposition by the precursor alone, or a window's upper end, is therefore no sign that it's stable. In the other limit, if its carbon can also become graphite with no barrier, which may be too easy, the precursor alone first goes on depositing at 200 °C in rev-vdW-DF2. Only bare C atoms and chains become graphite, so any other fragments can jam the face, and delay that by over 100 K.", "r²SCAN+rVV10": 673.0, "RPBE": 923.0}, {"member": "Ru(10-11)", "note": "None up to 923 K in rev-vdW-DF2, r²SCAN+rVV10, optB88-vdW and RPBE. The cycles already deposit from 848 K in rev-vdW-DF2 (solid C), 798 K in r²SCAN+rVV10 (solid C) and 798 K in optB88-vdW (solid C), and only the favouring of that solid keeps this from counting. How much of it would form wasn't calculated. As the precursor lands, a ligand already lets go of much of its hold on the metal, so its binding includes that, and its first barriers aren't those of the whole molecule. Whether a search finds such a form is partly chance, and can make similar precursors' binding differ by over 2 eV. The precursor's carbon has no sink in the model's main runs, so any that stays shuts the face, and limits the growth by assumption. A lack of deposition by the precursor alone, or a window's upper end, is therefore no sign that it's stable. In the other limit, if its carbon can also become graphite with no barrier, which may be too easy, the precursor alone first goes on depositing at 400 °C in rev-vdW-DF2. Only bare C atoms and chains become graphite, so any other fragments can jam the face, and delay that by over 100 K."}, {"member": "Ru(10-15)", "note": "None up to 923 K in rev-vdW-DF2, r²SCAN+rVV10 and optB88-vdW. The cycles already deposit from 598 K in rev-vdW-DF2 (solid C), 673 K in r²SCAN+rVV10 (solid C) and 423 K in optB88-vdW (solid C), and only the favouring of that solid keeps this from counting. How much of it would form wasn't calculated. In the model all sites are alike, and each fragment and top has the best place that was found, so on this face every site can act as the step's edge, and the terraces have no paths of their own. As the precursor lands, a ligand already lets go of much of its hold on the metal, so its binding includes that, and its first barriers aren't those of the whole molecule. Whether a search finds such a form is partly chance, and can make similar precursors' binding differ by over 2 eV. The precursor's carbon has no sink in the model's main runs, so any that stays shuts the face, and limits the growth by assumption. A lack of deposition by the precursor alone, or a window's upper end, is therefore no sign that it's stable. In the other limit, if its carbon can also become graphite with no barrier, which may be too easy, the precursor alone first goes on depositing at 625 °C in rev-vdW-DF2. Only bare C atoms and chains become graphite, so any other fragments can jam the face, and delay that by over 100 K.", "RPBE": 473.0}]}, {"quantity": "the lowest temperature at which one dose of the precursor by itself leaves a C atom a nm² in broken ligands, in K", "methods_and_checks": ["Our own mean-field simulations of thermal ALD on one face of the film, every 25 °C from 50 to 650 °C, with rate constants from plane-wave DFT: rev-vdW-DF2's structures and vibrations, and each functional's single points. Doses are 10 Pa of the precursor for 2 s and 100 Pa of each co-reactant for 10 s. optB88-vdW is close kin to rev-vdW-DF2, and RPBE has no dispersion, which can give a molecule a false barrier to landing. The model has only the film's own surface and buries free carbon only where a quantity says so, so it can miss the decomposition that ends a real window. It assumes that by-products never return, so that an uphill cycle can run, that a dose of Si or B limits itself, and that just one layer of a compound film can react in a cycle, and mixes freely. It also assumes that H and a co-reactant's own species don't crowd the precursor's, though in DFT's layers they do. Many windows rest on that, so a note gives rev-vdW-DF2's value with shared crowding where it differs. Each cycle has its own list of steps, whose choice can change a carbon-bearing precursor's growth hundreds of times, and decide whether there is any. A full layer can jam, since a step's products need their whole size in it, which can give a false lack of growth. Growth can be very sensitive to those sizes: making one residue 7% smaller cut one cycle's a hundredfold, and giving fragments that differ only in H their own sizes, in place of one, moved some onsets by over 200 K, in several functionals alike. Growth counts as the film's where it's near its composition, the precursor doesn't go on depositing with its residues, and no one foreign solid stays favoured, with over one atom a nm² of its foreign elements on the face, through all the doses (in unlimited growth, the precursor's) of the last cycle, or of most of the last ones where they swing. One usually is after some dose, so a real film may be impure. Growth doesn't count as self-limited where a longer dose of the precursor, or of a co-reactant with Al or Zn, was found to raise the deposit steeply, to several layers. All four functionals put every checked deposition from a halide, a carbonyl or RuO4 too far uphill, by about half of its enthalpy's mean size, so a lack of growth, or etching, may be false even where they agree. This model missed our pass mark against published processes (70% of each outcome right, and temperatures within 50 K, better than guessing their median and 75% in order). So did an earlier version, whose cases guided its changes. It ran at its own doses, on flat faces, and is fitted to no case, but wasn't built blind to any. Growth counted, self-limited or not, at any temperature that the paper tried, unless one foreign solid stayed favoured. The figures are rev-vdW-DF2's. Its new cases are too few for a pass. Of 6 processes that grew the metal, it grew it in 3, but all of those are just old cases with one more dose. In 6 that grew an oxide or a nitride, it grew no metal, but nothing else either. For 7 precursors, its temperatures of decomposition were a mean 219 K from the published ones (42% of the absolute temperature; +162 K with its sign), or 120 K (23%; +40 K) if their carbon can become graphite, against 85 K for guessing their median. Many of the published ones are only upper bounds, and one is disputed. On the old cases, which are no test of the changes, it grew the metal in 19 of the 24 that did (RPBE in 4, and rev-vdW-DF2 in 2 if every adsorbate crowds every other), and wrongly in 3 of the 11 that didn't. It was off by 78 K (16%; +58 K) in 18 lowest reported temperatures of growth, against 47 K for guessing, and by 267 K (50%; +255 K) in 8 of decomposition, or 126 K (24%; +37 K) with graphite, against 86 K. Temperatures outside 50 to 650 °C count as those ends, and without graphite 9 of the 15 precursors didn't decompose below 650 °C. Most of the processes that grew the metal burn the ligands of Ru, Rh or Ir, and none confirms the model's growth from a chloride, or of a silicide or an aluminide. The model also missed our pass mark on published processes for Co, Cu, Ni, Pt, W and four nitrides, with no silicide or aluminide among them. They were listed beforehand, but the model was then changed after runs on closely related cycles, and a few weren't calculated. In rev-vdW-DF2 it grew the metal in 13 of 15 that did (7 if every adsorbate crowds every other, and 4 in RPBE), though two of those were only a Cu precursor's own decomposition. The count stayed at 13 until more of nitrogen's steps were added, which made it 14, but that came after these results had been seen, so the gain is no test. It grew the metal in just 2 of 12 more that had been set aside as poorer tests. It grew a conducting nitride in 2 of 10 that did, and only from 450 °C. Of 28 that gave an oxide, another nitride or nothing, it wrongly grew the conductor in 11 (4 with that crowding), and nothing in 14. With O₂ or O₃ as the only co-reactant, all 12 processes of Co, Cu, Ni and W really gave oxides, but it gave the metal in 7. It was off by a mean 122 K (23% of the absolute temperature; +89 K with its sign) in 11 lowest reported temperatures of growth, most of all on the nitrides, against 79 K for guessing their median. In 11 temperatures of decomposition, many only bounds and none on Cu or Ni, it was off by 264 K (51%; +264 K), or 135 K (26%; +84 K) with graphite, against 66 K. Those figures count as 650 °C the 2 that didn't grow below that, and the 7 that didn't decompose (1 with graphite)."], "members": [{"member": "Ru(0001)", "note": "Perhaps lower in rev-vdW-DF2, r²SCAN+rVV10, optB88-vdW and RPBE. As the precursor lands, a ligand already lets go of much of its hold on the metal, so its binding includes that, and its first barriers aren't those of the whole molecule. Whether a search finds such a form is partly chance, and can make similar precursors' binding differ by over 2 eV. The precursor's carbon has no sink in the model's main runs, so any that stays shuts the face, and limits the growth by assumption. A lack of deposition by the precursor alone, or a window's upper end, is therefore no sign that it's stable. In the other limit, if its carbon can also become graphite with no barrier, which may be too easy, the precursor alone first goes on depositing at 200 °C in rev-vdW-DF2. Only bare C atoms and chains become graphite, so any other fragments can jam the face, and delay that by over 100 K.", "rev-vdW-DF2": 323.0, "r²SCAN+rVV10": 323.0, "optB88-vdW": 323.0, "RPBE": 323.0}, {"member": "Ru(10-11)", "note": "Perhaps lower in rev-vdW-DF2, r²SCAN+rVV10, optB88-vdW and RPBE. As the precursor lands, a ligand already lets go of much of its hold on the metal, so its binding includes that, and its first barriers aren't those of the whole molecule. Whether a search finds such a form is partly chance, and can make similar precursors' binding differ by over 2 eV. The precursor's carbon has no sink in the model's main runs, so any that stays shuts the face, and limits the growth by assumption. A lack of deposition by the precursor alone, or a window's upper end, is therefore no sign that it's stable. In the other limit, if its carbon can also become graphite with no barrier, which may be too easy, the precursor alone first goes on depositing at 400 °C in rev-vdW-DF2. Only bare C atoms and chains become graphite, so any other fragments can jam the face, and delay that by over 100 K.", "rev-vdW-DF2": 323.0, "r²SCAN+rVV10": 323.0, "optB88-vdW": 323.0, "RPBE": 323.0}, {"member": "Ru(10-15)", "note": "Perhaps lower in rev-vdW-DF2, r²SCAN+rVV10, optB88-vdW and RPBE. In the model all sites are alike, and each fragment and top has the best place that was found, so on this face every site can act as the step's edge, and the terraces have no paths of their own. As the precursor lands, a ligand already lets go of much of its hold on the metal, so its binding includes that, and its first barriers aren't those of the whole molecule. Whether a search finds such a form is partly chance, and can make similar precursors' binding differ by over 2 eV. The precursor's carbon has no sink in the model's main runs, so any that stays shuts the face, and limits the growth by assumption. A lack of deposition by the precursor alone, or a window's upper end, is therefore no sign that it's stable. In the other limit, if its carbon can also become graphite with no barrier, which may be too easy, the precursor alone first goes on depositing at 625 °C in rev-vdW-DF2. Only bare C atoms and chains become graphite, so any other fragments can jam the face, and delay that by over 100 K.", "rev-vdW-DF2": 323.0, "r²SCAN+rVV10": 323.0, "optB88-vdW": 323.0, "RPBE": 323.0}], "agreement": {"margin": 25.0, "all methods but RPBE": {"on_each_member's_sign": {"agree": 3, "disagree": 0}, "on_each_pair's_order": {"agree": 0, "disagree": 0, "too_close_to_tell": 3}}, "all methods": {"on_each_member's_sign": {"agree": 3, "disagree": 0}, "on_each_pair's_order": {"agree": 0, "disagree": 0, "too_close_to_tell": 3}}, "r²SCAN+rVV10 against rev-vdW-DF2": {"on_each_member's_sign": {"agree": 3, "disagree": 0}, "on_each_pair's_order": {"agree": 0, "disagree": 0, "too_close_to_tell": 3}, "mean_difference": 0.0, "mean_absolute_difference_as_percent_of_the_mean_size": 0.0, "mean_absolute_difference_in_changes_between_members_as_percent_of_their_mean_size": null}, "optB88-vdW against rev-vdW-DF2": {"on_each_member's_sign": {"agree": 3, "disagree": 0}, "on_each_pair's_order": {"agree": 0, "disagree": 0, "too_close_to_tell": 3}, "mean_difference": 0.0, "mean_absolute_difference_as_percent_of_the_mean_size": 0.0, "mean_absolute_difference_in_changes_between_members_as_percent_of_their_mean_size": null}, "RPBE against rev-vdW-DF2": {"on_each_member's_sign": {"agree": 3, "disagree": 0}, "on_each_pair's_order": {"agree": 0, "disagree": 0, "too_close_to_tell": 3}, "mean_difference": 0.0, "mean_absolute_difference_as_percent_of_the_mean_size": 0.0, "mean_absolute_difference_in_changes_between_members_as_percent_of_their_mean_size": null}}}, {"quantity": "the lowest temperature at which the precursor by itself goes on depositing if its carbon can also become graphite with no barrier, in K", "methods_and_checks": ["Our own mean-field simulations of thermal ALD on one face of the film, every 25 °C from 50 to 650 °C, with rate constants from plane-wave DFT: rev-vdW-DF2's structures and vibrations, and each functional's single points. Doses are 10 Pa of the precursor for 2 s and 100 Pa of each co-reactant for 10 s. optB88-vdW is close kin to rev-vdW-DF2, and RPBE has no dispersion, which can give a molecule a false barrier to landing. The model has only the film's own surface and buries free carbon only where a quantity says so, so it can miss the decomposition that ends a real window. It assumes that by-products never return, so that an uphill cycle can run, that a dose of Si or B limits itself, and that just one layer of a compound film can react in a cycle, and mixes freely. It also assumes that H and a co-reactant's own species don't crowd the precursor's, though in DFT's layers they do. Many windows rest on that, so a note gives rev-vdW-DF2's value with shared crowding where it differs. Each cycle has its own list of steps, whose choice can change a carbon-bearing precursor's growth hundreds of times, and decide whether there is any. A full layer can jam, since a step's products need their whole size in it, which can give a false lack of growth. Growth can be very sensitive to those sizes: making one residue 7% smaller cut one cycle's a hundredfold, and giving fragments that differ only in H their own sizes, in place of one, moved some onsets by over 200 K, in several functionals alike. Growth counts as the film's where it's near its composition, the precursor doesn't go on depositing with its residues, and no one foreign solid stays favoured, with over one atom a nm² of its foreign elements on the face, through all the doses (in unlimited growth, the precursor's) of the last cycle, or of most of the last ones where they swing. One usually is after some dose, so a real film may be impure. Growth doesn't count as self-limited where a longer dose of the precursor, or of a co-reactant with Al or Zn, was found to raise the deposit steeply, to several layers. All four functionals put every checked deposition from a halide, a carbonyl or RuO4 too far uphill, by about half of its enthalpy's mean size, so a lack of growth, or etching, may be false even where they agree. This model missed our pass mark against published processes (70% of each outcome right, and temperatures within 50 K, better than guessing their median and 75% in order). So did an earlier version, whose cases guided its changes. It ran at its own doses, on flat faces, and is fitted to no case, but wasn't built blind to any. Growth counted, self-limited or not, at any temperature that the paper tried, unless one foreign solid stayed favoured. The figures are rev-vdW-DF2's. Its new cases are too few for a pass. Of 6 processes that grew the metal, it grew it in 3, but all of those are just old cases with one more dose. In 6 that grew an oxide or a nitride, it grew no metal, but nothing else either. For 7 precursors, its temperatures of decomposition were a mean 219 K from the published ones (42% of the absolute temperature; +162 K with its sign), or 120 K (23%; +40 K) if their carbon can become graphite, against 85 K for guessing their median. Many of the published ones are only upper bounds, and one is disputed. On the old cases, which are no test of the changes, it grew the metal in 19 of the 24 that did (RPBE in 4, and rev-vdW-DF2 in 2 if every adsorbate crowds every other), and wrongly in 3 of the 11 that didn't. It was off by 78 K (16%; +58 K) in 18 lowest reported temperatures of growth, against 47 K for guessing, and by 267 K (50%; +255 K) in 8 of decomposition, or 126 K (24%; +37 K) with graphite, against 86 K. Temperatures outside 50 to 650 °C count as those ends, and without graphite 9 of the 15 precursors didn't decompose below 650 °C. Most of the processes that grew the metal burn the ligands of Ru, Rh or Ir, and none confirms the model's growth from a chloride, or of a silicide or an aluminide. The model also missed our pass mark on published processes for Co, Cu, Ni, Pt, W and four nitrides, with no silicide or aluminide among them. They were listed beforehand, but the model was then changed after runs on closely related cycles, and a few weren't calculated. In rev-vdW-DF2 it grew the metal in 13 of 15 that did (7 if every adsorbate crowds every other, and 4 in RPBE), though two of those were only a Cu precursor's own decomposition. The count stayed at 13 until more of nitrogen's steps were added, which made it 14, but that came after these results had been seen, so the gain is no test. It grew the metal in just 2 of 12 more that had been set aside as poorer tests. It grew a conducting nitride in 2 of 10 that did, and only from 450 °C. Of 28 that gave an oxide, another nitride or nothing, it wrongly grew the conductor in 11 (4 with that crowding), and nothing in 14. With O₂ or O₃ as the only co-reactant, all 12 processes of Co, Cu, Ni and W really gave oxides, but it gave the metal in 7. It was off by a mean 122 K (23% of the absolute temperature; +89 K with its sign) in 11 lowest reported temperatures of growth, most of all on the nitrides, against 79 K for guessing their median. In 11 temperatures of decomposition, many only bounds and none on Cu or Ni, it was off by 264 K (51%; +264 K), or 135 K (26%; +84 K) with graphite, against 66 K. Those figures count as 650 °C the 2 that didn't grow below that, and the 7 that didn't decompose (1 with graphite)."], "members": [{"member": "Ru(0001)", "note": "As the precursor lands, a ligand already lets go of much of its hold on the metal, so its binding includes that, and its first barriers aren't those of the whole molecule. Whether a search finds such a form is partly chance, and can make similar precursors' binding differ by over 2 eV. The precursor's carbon has no sink in the model's main runs, so any that stays shuts the face, and limits the growth by assumption. A lack of deposition by the precursor alone, or a window's upper end, is therefore no sign that it's stable. In the other limit, if its carbon can also become graphite with no barrier, which may be too easy, the precursor alone first goes on depositing at 200 °C in rev-vdW-DF2. Only bare C atoms and chains become graphite, so any other fragments can jam the face, and delay that by over 100 K.", "rev-vdW-DF2": 473.0, "r²SCAN+rVV10": 498.0, "optB88-vdW": 523.0, "RPBE": 448.0}, {"member": "Ru(10-11)", "note": "With shared crowding, 623 K. As the precursor lands, a ligand already lets go of much of its hold on the metal, so its binding includes that, and its first barriers aren't those of the whole molecule. Whether a search finds such a form is partly chance, and can make similar precursors' binding differ by over 2 eV. The precursor's carbon has no sink in the model's main runs, so any that stays shuts the face, and limits the growth by assumption. A lack of deposition by the precursor alone, or a window's upper end, is therefore no sign that it's stable. In the other limit, if its carbon can also become graphite with no barrier, which may be too easy, the precursor alone first goes on depositing at 400 °C in rev-vdW-DF2. Only bare C atoms and chains become graphite, so any other fragments can jam the face, and delay that by over 100 K.", "rev-vdW-DF2": 673.0, "r²SCAN+rVV10": 723.0, "optB88-vdW": 598.0, "RPBE": 498.0}, {"member": "Ru(10-15)", "note": "No temperature can be given in r²SCAN+rVV10. With shared crowding, 423 K. In the model all sites are alike, and each fragment and top has the best place that was found, so on this face every site can act as the step's edge, and the terraces have no paths of their own. As the precursor lands, a ligand already lets go of much of its hold on the metal, so its binding includes that, and its first barriers aren't those of the whole molecule. Whether a search finds such a form is partly chance, and can make similar precursors' binding differ by over 2 eV. The precursor's carbon has no sink in the model's main runs, so any that stays shuts the face, and limits the growth by assumption. A lack of deposition by the precursor alone, or a window's upper end, is therefore no sign that it's stable. In the other limit, if its carbon can also become graphite with no barrier, which may be too easy, the precursor alone first goes on depositing at 625 °C in rev-vdW-DF2. Only bare C atoms and chains become graphite, so any other fragments can jam the face, and delay that by over 100 K.", "rev-vdW-DF2": 898.0, "optB88-vdW": 473.0, "RPBE": 473.0}], "agreement": {"margin": 25.0, "all methods but RPBE": {"on_each_member's_sign": {"agree": 3, "disagree": 0}, "on_each_pair's_order": {"agree": 1, "disagree": 2}}, "all methods": {"on_each_member's_sign": {"agree": 3, "disagree": 0}, "on_each_pair's_order": {"agree": 1, "disagree": 2}}, "optB88-vdW against rev-vdW-DF2": {"on_each_member's_sign": {"agree": 3, "disagree": 0}, "on_each_pair's_order": {"agree": 1, "disagree": 2}, "mean_difference": -150.0, "mean_absolute_difference_as_percent_of_the_mean_size": 26.9, "mean_absolute_difference_in_changes_between_members_as_percent_of_their_mean_size": 111.8}, "r²SCAN+rVV10 against rev-vdW-DF2": {"on_each_member's_sign": {"agree": 2, "disagree": 0}, "on_each_pair's_order": {"agree": 1, "disagree": 0}, "mean_difference": 37.5, "mean_absolute_difference_as_percent_of_the_mean_size": 6.5, "mean_absolute_difference_in_changes_between_members_as_percent_of_their_mean_size": 12.5}, "RPBE against rev-vdW-DF2": {"on_each_member's_sign": {"agree": 3, "disagree": 0}, "on_each_pair's_order": {"agree": 1, "disagree": 0, "too_close_to_tell": 2}, "mean_difference": -208.0, "mean_absolute_difference_as_percent_of_the_mean_size": 30.6, "mean_absolute_difference_in_changes_between_members_as_percent_of_their_mean_size": 94.1}}}, {"quantity": "the width of the film's window of self-limited growth up to 400 °C, in K (25 for each temperature in it)", "methods_and_checks": ["Our own mean-field simulations of thermal ALD on one face of the film, every 25 °C from 50 to 650 °C, with rate constants from plane-wave DFT: rev-vdW-DF2's structures and vibrations, and each functional's single points. Doses are 10 Pa of the precursor for 2 s and 100 Pa of each co-reactant for 10 s. optB88-vdW is close kin to rev-vdW-DF2, and RPBE has no dispersion, which can give a molecule a false barrier to landing. The model has only the film's own surface and buries free carbon only where a quantity says so, so it can miss the decomposition that ends a real window. It assumes that by-products never return, so that an uphill cycle can run, that a dose of Si or B limits itself, and that just one layer of a compound film can react in a cycle, and mixes freely. It also assumes that H and a co-reactant's own species don't crowd the precursor's, though in DFT's layers they do. Many windows rest on that, so a note gives rev-vdW-DF2's value with shared crowding where it differs. Each cycle has its own list of steps, whose choice can change a carbon-bearing precursor's growth hundreds of times, and decide whether there is any. A full layer can jam, since a step's products need their whole size in it, which can give a false lack of growth. Growth can be very sensitive to those sizes: making one residue 7% smaller cut one cycle's a hundredfold, and giving fragments that differ only in H their own sizes, in place of one, moved some onsets by over 200 K, in several functionals alike. Growth counts as the film's where it's near its composition, the precursor doesn't go on depositing with its residues, and no one foreign solid stays favoured, with over one atom a nm² of its foreign elements on the face, through all the doses (in unlimited growth, the precursor's) of the last cycle, or of most of the last ones where they swing. One usually is after some dose, so a real film may be impure. Growth doesn't count as self-limited where a longer dose of the precursor, or of a co-reactant with Al or Zn, was found to raise the deposit steeply, to several layers. All four functionals put every checked deposition from a halide, a carbonyl or RuO4 too far uphill, by about half of its enthalpy's mean size, so a lack of growth, or etching, may be false even where they agree. This model missed our pass mark against published processes (70% of each outcome right, and temperatures within 50 K, better than guessing their median and 75% in order). So did an earlier version, whose cases guided its changes. It ran at its own doses, on flat faces, and is fitted to no case, but wasn't built blind to any. Growth counted, self-limited or not, at any temperature that the paper tried, unless one foreign solid stayed favoured. The figures are rev-vdW-DF2's. Its new cases are too few for a pass. Of 6 processes that grew the metal, it grew it in 3, but all of those are just old cases with one more dose. In 6 that grew an oxide or a nitride, it grew no metal, but nothing else either. For 7 precursors, its temperatures of decomposition were a mean 219 K from the published ones (42% of the absolute temperature; +162 K with its sign), or 120 K (23%; +40 K) if their carbon can become graphite, against 85 K for guessing their median. Many of the published ones are only upper bounds, and one is disputed. On the old cases, which are no test of the changes, it grew the metal in 19 of the 24 that did (RPBE in 4, and rev-vdW-DF2 in 2 if every adsorbate crowds every other), and wrongly in 3 of the 11 that didn't. It was off by 78 K (16%; +58 K) in 18 lowest reported temperatures of growth, against 47 K for guessing, and by 267 K (50%; +255 K) in 8 of decomposition, or 126 K (24%; +37 K) with graphite, against 86 K. Temperatures outside 50 to 650 °C count as those ends, and without graphite 9 of the 15 precursors didn't decompose below 650 °C. Most of the processes that grew the metal burn the ligands of Ru, Rh or Ir, and none confirms the model's growth from a chloride, or of a silicide or an aluminide. The model also missed our pass mark on published processes for Co, Cu, Ni, Pt, W and four nitrides, with no silicide or aluminide among them. They were listed beforehand, but the model was then changed after runs on closely related cycles, and a few weren't calculated. In rev-vdW-DF2 it grew the metal in 13 of 15 that did (7 if every adsorbate crowds every other, and 4 in RPBE), though two of those were only a Cu precursor's own decomposition. The count stayed at 13 until more of nitrogen's steps were added, which made it 14, but that came after these results had been seen, so the gain is no test. It grew the metal in just 2 of 12 more that had been set aside as poorer tests. It grew a conducting nitride in 2 of 10 that did, and only from 450 °C. Of 28 that gave an oxide, another nitride or nothing, it wrongly grew the conductor in 11 (4 with that crowding), and nothing in 14. With O₂ or O₃ as the only co-reactant, all 12 processes of Co, Cu, Ni and W really gave oxides, but it gave the metal in 7. It was off by a mean 122 K (23% of the absolute temperature; +89 K with its sign) in 11 lowest reported temperatures of growth, most of all on the nitrides, against 79 K for guessing their median. In 11 temperatures of decomposition, many only bounds and none on Cu or Ni, it was off by 264 K (51%; +264 K), or 135 K (26%; +84 K) with graphite, against 66 K. Those figures count as 650 °C the 2 that didn't grow below that, and the 7 that didn't decompose (1 with graphite)."], "members": [{"member": "Ru(0001)", "note": "As the precursor lands, a ligand already lets go of much of its hold on the metal, so its binding includes that, and its first barriers aren't those of the whole molecule. Whether a search finds such a form is partly chance, and can make similar precursors' binding differ by over 2 eV. The precursor's carbon has no sink in the model's main runs, so any that stays shuts the face, and limits the growth by assumption. A lack of deposition by the precursor alone, or a window's upper end, is therefore no sign that it's stable. In the other limit, if its carbon can also become graphite with no barrier, which may be too easy, the precursor alone first goes on depositing at 200 °C in rev-vdW-DF2. Only bare C atoms and chains become graphite, so any other fragments can jam the face, and delay that by over 100 K.", "rev-vdW-DF2": 0.0, "r²SCAN+rVV10": 25.0, "optB88-vdW": 0.0, "RPBE": 0.0}, {"member": "Ru(10-11)", "note": "As the precursor lands, a ligand already lets go of much of its hold on the metal, so its binding includes that, and its first barriers aren't those of the whole molecule. Whether a search finds such a form is partly chance, and can make similar precursors' binding differ by over 2 eV. The precursor's carbon has no sink in the model's main runs, so any that stays shuts the face, and limits the growth by assumption. A lack of deposition by the precursor alone, or a window's upper end, is therefore no sign that it's stable. In the other limit, if its carbon can also become graphite with no barrier, which may be too easy, the precursor alone first goes on depositing at 400 °C in rev-vdW-DF2. Only bare C atoms and chains become graphite, so any other fragments can jam the face, and delay that by over 100 K.", "rev-vdW-DF2": 0.0, "r²SCAN+rVV10": 0.0, "optB88-vdW": 0.0, "RPBE": 0.0}, {"member": "Ru(10-15)", "note": "In the model all sites are alike, and each fragment and top has the best place that was found, so on this face every site can act as the step's edge, and the terraces have no paths of their own. As the precursor lands, a ligand already lets go of much of its hold on the metal, so its binding includes that, and its first barriers aren't those of the whole molecule. Whether a search finds such a form is partly chance, and can make similar precursors' binding differ by over 2 eV. The precursor's carbon has no sink in the model's main runs, so any that stays shuts the face, and limits the growth by assumption. A lack of deposition by the precursor alone, or a window's upper end, is therefore no sign that it's stable. In the other limit, if its carbon can also become graphite with no barrier, which may be too easy, the precursor alone first goes on depositing at 625 °C in rev-vdW-DF2. Only bare C atoms and chains become graphite, so any other fragments can jam the face, and delay that by over 100 K.", "rev-vdW-DF2": 0.0, "r²SCAN+rVV10": 0.0, "optB88-vdW": 0.0, "RPBE": 50.0}], "agreement": {"margin": 25.0, "all methods but RPBE": {"on_each_member's_sign": {"agree": 0, "disagree": 0, "too_close_to_tell": 3}, "on_each_pair's_order": {"agree": 0, "disagree": 0, "too_close_to_tell": 3}}, "all methods": {"on_each_member's_sign": {"agree": 0, "disagree": 0, "too_close_to_tell": 3}, "on_each_pair's_order": {"agree": 0, "disagree": 0, "too_close_to_tell": 3}}, "r²SCAN+rVV10 against rev-vdW-DF2": {"on_each_member's_sign": {"agree": 0, "disagree": 0, "too_close_to_tell": 3}, "on_each_pair's_order": {"agree": 0, "disagree": 0, "too_close_to_tell": 3}, "mean_difference": 8.33, "mean_absolute_difference_as_percent_of_the_mean_size": null, "mean_absolute_difference_in_changes_between_members_as_percent_of_their_mean_size": null}, "optB88-vdW against rev-vdW-DF2": {"on_each_member's_sign": {"agree": 0, "disagree": 0, "too_close_to_tell": 3}, "on_each_pair's_order": {"agree": 0, "disagree": 0, "too_close_to_tell": 3}, "mean_difference": 0.0, "mean_absolute_difference_as_percent_of_the_mean_size": null, "mean_absolute_difference_in_changes_between_members_as_percent_of_their_mean_size": null}, "RPBE against rev-vdW-DF2": {"on_each_member's_sign": {"agree": 0, "disagree": 0, "too_close_to_tell": 3}, "on_each_pair's_order": {"agree": 0, "disagree": 0, "too_close_to_tell": 3}, "mean_difference": 16.7, "mean_absolute_difference_as_percent_of_the_mean_size": null, "mean_absolute_difference_in_changes_between_members_as_percent_of_their_mean_size": null}}}]}